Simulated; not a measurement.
{"title": "Ordered monolayers of R–PO(OH)₂ (R = ethyl) on bare rutile TiO₂(110)", "method": "Plane-wave PAW DFT in VASP 6.6.1, at 0 K with no vibrations. rev-vdW-DF2 relaxed the structures, and r²SCAN+rVV10, optB88-vdW and BEEF-vdW are single points on those. The three vdW-DFs use VASP's recommended PAW datasets at 500 eV, and r²SCAN+rVV10 harder ones at 600 eV. The single points have real-space projectors, a dipole correction and on a metal a finer mesh of k-points than the relaxations. Smearing is Gaussian, of 0.15 eV on a metal and otherwise 0.03, and energies are extrapolated to none. At each density, rigid molecules with extended chains were packed from random starts, the learned potential PET-MAD-S with D3 relaxed and varied the best of those, and DFT relaxed the lowest few. The free molecule is the lowest of up to four conformers, with its chain extended. A second search on the potential began from the lowest arrangements of the heads and their protons that it had found with ethyl tails.", "known_errors": "This kind of calculation missed our marks against measured monolayers, each of which was compared at its measured density, or else at the one with the lowest energy per molecule. For 33 layers the change of work function was off by 0.5 to 0.6 eV (69 to 87%, by the functional), mostly too negative, which is about as poor as guessing one value. Only 8 of those were measured from a clean face, and there rev-vdW-DF2 was off by 0.4 eV (56%). The tilts of 22 were off by 23° (109%), mostly too large. The thicknesses of 13 were off by 18%, and the densities of 18 by 19%, both mostly too small. The energies are unchecked. A second, harder search of 55 random layers found a packing over 0.1 eV lower for 3 of them, by up to 0.3 eV (16%). It moved their changes of work function, which depend strongly on the packing, by about 0.14 eV (12%) on average, and by up to 1.6 eV. Finer k-points moved 16 layers' energies by at most 0.02 eV (0.3% on average). The layer is a perfect crystal with at most three molecules in its cell, on a flat face. So small a cell can space the heads unevenly, which overstates a layer's crowding. A real layer has disordered chains, domains and pinholes, and may rebuild the face, as thiolates do on Cu, Ag and Au by binding adatoms. The search started from the stated form of the head, with acidic protons free to move, so another form may be lower. No barrier to forming the layer, or to its falling apart, was calculated. The energies leave out the entropy that a gas loses on binding, and any solvent, so they don't by themselves say which density forms. ", "face": {"name": "bare rutile TiO₂(110)", "made": "The slab was cut from the bulk crystal, with 3 trilayers, of which the lowest is held. Its back has split water, which stands in for the crystal below. It keeps the lattice constants of r²SCAN+rVV10, and was relaxed again in each layer's own cell.", "caveat": "Binding on this face swings with the number of layers. On the bare slab, split water is bound about 0.1 eV (8%) more strongly than the mean for six and seven layers, and NH₃ within 2% of it. The slab's highest filled level lies in its lower half, about 0.3 eV inside the upper half's gap."}, "molecule": {"formula": "C₂H₇O₃P", "smiles": "OP(=O)(O)CC", "R": "ethyl"}, "equation": "R–PO(OH)₂ → RPO₃H* + H*", "notation": "* marks what is on the face, and a negative energy is downhill from the clean face and the gas. The H* is on one of the face's anions. A tilt is from the face's normal, and the thickness runs from the clean face's highest atom to each molecule's highest, both other than H, and is averaged over the cell's molecules. The change of work function is that of the vacuum level over the face, against that under the slab. It leaves out band bending.", "layers": [{"molecules_per_nm²": 5.23, "area_per_molecule_Å²": 19.1, "molecules_in_the_cell": 2, "k_points": "3×3", "energy_of_the_equation_per_molecule_eV": {"rev-vdW-DF2": -1.97, "r²SCAN+rVV10": -2.18, "optB88-vdW": -2.19, "BEEF-vdW": -1.33}, "energy_per_area_in_rev-vdW-DF2_eV_per_nm²": -10.3, "change_of_work_function_eV": {"rev-vdW-DF2": -0.92, "r²SCAN+rVV10": -0.87, "optB88-vdW": -0.91, "BEEF-vdW": -0.82}, "thickness_Å": 4.8, "each_molecule's_bonds_to_the_face_Å": ["none", "O–Ti 1.93, O–Ti 1.97"], "packings_relaxed_with_the_potential": 476, "DFT's_other_packings_above_it_eV_per_molecule": [0.01, 0.15], "doubts": ["Some of these results are doubtful; see the notes after them."], "notes_on_the_results": {"doubts": ["Not every molecule has a bond to the face, going by distances.", "A proton has passed between the cell's heads, which hold 0 and 2 acidic H, so the equation gives only their average form."]}}, {"molecules_per_nm²": 3.49, "area_per_molecule_Å²": 28.7, "molecules_in_the_cell": 2, "k_points": "2×3", "energy_of_the_equation_per_molecule_eV": {"rev-vdW-DF2": -2.44, "r²SCAN+rVV10": -2.71, "optB88-vdW": -2.66, "BEEF-vdW": -1.78}, "energy_per_area_in_rev-vdW-DF2_eV_per_nm²": -8.5, "change_of_work_function_eV": {"rev-vdW-DF2": -1.64, "r²SCAN+rVV10": -1.65, "optB88-vdW": -1.63, "BEEF-vdW": -1.58}, "thickness_Å": 3.3, "each_molecule's_bonds_to_the_face_Å": ["O–Ti 2.11, O–Ti 2.13", "O–Ti 1.99"], "packings_relaxed_with_the_potential": 480, "DFT's_other_packings_above_it_eV_per_molecule": [0.0, 0.01], "notes_on_the_results": {"doubts": ["Protons moved as it relaxed. In each cell the molecules have given 1 to the face, where by the equation they give 2. The values are of the relaxed structure."]}}, {"molecules_per_nm²": 2.61, "area_per_molecule_Å²": 38.3, "molecules_in_the_cell": 1, "k_points": "3×3", "energy_of_the_equation_per_molecule_eV": {"rev-vdW-DF2": -2.66, "r²SCAN+rVV10": -2.96, "optB88-vdW": -2.86, "BEEF-vdW": -1.99}, "energy_per_area_in_rev-vdW-DF2_eV_per_nm²": -7.0, "change_of_work_function_eV": {"rev-vdW-DF2": -1.46, "r²SCAN+rVV10": -1.47, "optB88-vdW": -1.46, "BEEF-vdW": -1.37}, "thickness_Å": 3.8, "each_molecule's_bonds_to_the_face_Å": ["O–Ti 1.99, O–Ti 2.08"], "packings_relaxed_with_the_potential": 213, "DFT's_other_packings_above_it_eV_per_molecule": [0.02, 0.03]}], "between_the_densities": {"molecules_per_nm²_with_the_lowest_energy_per_molecule": {"rev-vdW-DF2": 2.61, "r²SCAN+rVV10": 2.61, "optB88-vdW": 2.61, "BEEF-vdW": 2.61}, "one_density_is_within_0.05_eV_of_the_lowest_in_every_method": true, "energy_of_each_added_molecule_eV": {"from 2.61 to 3.49 per nm²": {"rev-vdW-DF2": -1.8, "r²SCAN+rVV10": -2.0, "optB88-vdW": -2.1, "BEEF-vdW": -1.1}, "from 3.49 to 5.23 per nm²": {"rev-vdW-DF2": -1.0, "r²SCAN+rVV10": -1.1, "optB88-vdW": -1.2, "BEEF-vdW": -0.4}}, "note": "An added molecule's energy is a small difference between two layers, which magnifies their errors several times."}, "structure_of_one_layer": {"molecules_per_nm²": 3.49, "cell_Å": [[-8.591, 1.743, 0.0], [1.449, -6.973, 0.0], [0.0, 0.0, 36.0]], "atoms_Å": ["O -8.49 1.58 1.39 held", "H -6.45 -4.73 1.00 held", "O -4.30 0.87 2.00 held", "H -3.32 -5.46 1.43 held", "Ti -4.76 -3.49 3.27 held", "Ti -1.66 -5.23 3.27 held", "O -1.94 0.15 3.27 held", "O -2.82 -3.64 3.27 held", "O -4.30 0.87 4.54 held", "O -8.56 1.73 5.31", "Ti -4.27 0.85 6.57", "Ti -3.54 -2.64 6.54", "O -2.39 -4.22 6.58", "O -0.89 -6.28 6.53", "O -8.59 1.75 7.88", "O -4.28 0.84 8.53", "Ti -8.56 1.69 9.81", "Ti -1.62 -5.31 9.77", "O -1.93 0.10 9.87", "O -2.79 -3.68 9.79", "O -4.22 0.85 11.09", "O -4.66 -3.65 1.39 held", "H -4.07 -2.98 1.00 held", "O -0.47 -4.36 2.00 held", "H -0.94 -3.72 1.43 held", "Ti -2.38 -1.74 3.27 held", "Ti 0.72 -3.49 3.27 held", "O -6.70 -3.33 3.27 held", "O -0.44 -1.90 3.27 held", "O -0.47 -4.36 4.54 held", "O -4.73 -3.51 5.32", "Ti -0.43 -4.37 6.62", "Ti -1.15 -0.88 6.53", "O -0.00 -2.47 6.58", "O -7.09 -2.78 6.52", "O -4.76 -3.49 7.89", "O -0.39 -4.43 8.53", "Ti -4.73 -3.52 9.84", "Ti -7.73 -1.73 9.88", "O -6.69 -3.38 9.95", "O -0.38 -1.93 9.77", "O -0.50 -4.30 11.14", "O -2.28 -1.90 1.39 held", "H -1.69 -1.24 1.00 held", "O -6.68 -0.87 2.00 held", "H -7.15 -0.23 1.43 held", "Ti 0.00 0.00 3.27 held", "Ti -5.49 0.00 3.27 held", "O -4.32 -1.59 3.27 held", "O -5.20 -5.38 3.27 held", "O -6.68 -0.87 4.54 held", "O -2.36 -1.77 5.31", "Ti -6.65 -0.88 6.62", "Ti -5.92 -4.36 6.57", "O -6.22 1.01 6.57", "O -4.71 -1.04 6.53", "O -2.36 -1.75 7.86", "O -6.61 -0.93 8.54", "Ti -2.34 -1.83 9.76", "Ti -5.41 0.01 9.99", "O -4.26 -1.63 9.92", "O -5.19 -5.42 9.87", "O -6.62 -0.90 11.12", "O -2.52 0.28 13.03", "P -1.45 -0.80 12.65", "O -2.06 -1.95 11.84", "O -0.23 -0.17 11.91", "C -0.87 -1.36 14.27", "C 0.06 -2.57 14.20", "H -1.02 -3.63 11.64", "H -1.77 -1.55 14.88", "H -0.36 -0.48 14.71", "H -0.47 -3.48 13.85", "H 0.48 -2.79 15.19", "H 0.89 -2.39 13.51", "O -4.64 -3.61 11.83", "P -5.09 -3.06 13.17", "O -5.17 -1.50 13.23", "O -6.51 -3.62 13.54", "C -3.93 -3.58 14.44", "C -3.89 -5.10 14.56", "H -5.76 -1.15 12.47", "H -4.22 -3.09 15.39", "H -2.95 -3.18 14.13", "H -4.85 -5.50 14.94", "H -3.09 -5.41 15.25", "H -3.69 -5.57 13.59", "H -3.21 0.50 12.31", "H -6.86 -4.29 12.84"]}, "run_times": ["rev-vdW-DF2 relaxation of a molecule in VASP, with the learned potential PET-MAD-S choosing the steps, 4 runs (13 atoms): 267 to 463 s each on 32 vCPUs (AMD EPYC, Intel Xeon).", "single points of a molecule in VASP, in rev-vdW-DF2, optB88-vdW, BEEF-vdW (13 atoms): 203 s on 32 vCPUs (Intel Xeon).", "single points of a molecule in VASP, in r²SCAN+rVV10 (13 atoms): 279 s on 32 vCPUs (AMD EPYC).", "search over packings with the learned potential PET-MAD-S and D3, 18 runs (68 to 89 atoms): 468 to 1,738 s each on 32 vCPUs (AMD EPYC, Intel Xeon).", "rev-vdW-DF2 relaxation in VASP, with the learned potential PET-MAD-S choosing the steps, 12 runs (55 to 89 atoms): 296 to 769 s each on 32 vCPUs (AMD EPYC, Intel Xeon).", "rev-vdW-DF2 relaxation in VASP, with the learned potential PET-MAD-S choosing the steps, 4 runs (42 atoms): 672 to 1,037 s each on 16 vCPUs (AMD EPYC, Intel Xeon).", "single points in VASP, in rev-vdW-DF2, optB88-vdW, BEEF-vdW, 4 runs (55 to 89 atoms): 345 to 512 s each on 32 vCPUs (AMD EPYC, Intel Xeon).", "single points in VASP, in r²SCAN+rVV10, 5 runs (42 to 89 atoms): 500 to 1,397 s each on 32 vCPUs (AMD EPYC, Intel Xeon).", "single points in VASP, in rev-vdW-DF2, with spin, 3 runs (55 to 89 atoms): 244 to 564 s each on 32 vCPUs (AMD EPYC, Intel Xeon).", "single points in VASP, in rev-vdW-DF2, optB88-vdW, BEEF-vdW (42 atoms): 570 s on 16 vCPUs (AMD EPYC).", "search over packings with the learned potential PET-MAD-S and D3, 9 runs (55 atoms): 195 to 506 s each on 16 vCPUs (AMD EPYC, Intel Xeon)."]}